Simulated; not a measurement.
{"formula": "GaAtBr", "space_group": "P1", "property": "orbital make-up of the electronic states", "method": {"name": "r²SCAN+rVV10, with Löwdin's projections of the states", "program": "our DFT code", "known_error": "In our tests on 61 crystals, our DFT code and VASP agreed within 0.05 eV on a centre and 1 point on a share nine times in ten, but another choice of orbitals often changes a share by 10 to 60% of itself, and typically moves a centre by 0.1 eV, or by 0.3 for an early metal's d and 0.7 for a metal's p."}, "notes": ["Our DFT code projects the states on free atoms' orbitals, made orthogonal by Löwdin's method, and our own script averages over energy, so counts and shares are approximate.", "A shell's centre is the mean energy of the middle 80% of its filled states, over all its element's atoms, and its marks are the means around their 10% and 90% points. Its count includes its share of the bonds, so a formally empty shell has one too.", "Energies are from the valence-band top, and states are counted down to −17 eV. A shell may have gaps between its marks, so its centre is a mean and needn't be a level. Weight in a distant band can pull a mark far out, and the centre too.", "The shares of the highest filled and the lowest empty state are means over any states that are degenerate with them. Those within 0.3 eV can differ, since a flatter band nearby can outweigh that state.", "The rest of the states lies in shells that aren't named, such as most elements' outer s, or in no orbital, as between the atoms.", "These states are calculated without spin–orbit coupling, which would split At 6p and Br 4p.", "The remaining notes are on the crystal's structure and ground state.", "Nearly all the compounds of At from which the hull is built are copies of like elements' compounds, so a missing competing phase is likelier than usual.", "Spin–orbit coupling, left out unless a result names it, is strong in At. In our r²SCAN tests it raised four astatides' formation energies by 0.2 eV per At atom, lowered KAtF₄'s by as much, and narrowed the astatides' gaps by up to 0.9 eV.", "The gap in r²SCAN+rVV10 is typically 20 to 30% too narrow, by our tests.", "With spin–orbit coupling a gap in r²SCAN+rVV10 is usually too narrow, so it needn't be nearer the real one than the gap without."], "structure": {"cell": {"a": 5.268, "b": 6.643, "c": 6.836, "alpha": 81.79, "beta": 82.7, "gamma": 82.27}, "sites": [["Ga", "1a", 0, 0, 0], ["Ga", "1a", 0.3281, 0.147, 0.1321], ["At", "1a", 0.1394, 0.7257, 0.7577], ["At", "1a", 0.6667, 0.84, 0.3075], ["Br", "1a", 0.22, 0.3824, 0.3585], ["Br", "1a", 0.6653, 0.2678, 0.8627]], "relaxed_in": "r²SCAN+rVV10", "starting_structure": "a guess, made by putting other elements into another crystal's structure, with its cell estimated from like compounds, by learned potentials and a fit to DFT's volumes"}, "values": {"filled_shells": {"Ga 4s": {"electrons_per_atom": 1.1, "centre_eV": -6.09, "lower_mark_eV": -10.9, "upper_mark_eV": -2.4}, "Ga 4p": {"electrons_per_atom": 1.7, "centre_eV": null, "lower_mark_eV": null, "upper_mark_eV": -1.0}, "At 6p": {"electrons_per_atom": 5.1, "centre_eV": -1.5, "lower_mark_eV": -3.9, "upper_mark_eV": -0.3}, "Br 4p": {"electrons_per_atom": 5.3, "centre_eV": -2.54, "lower_mark_eV": -4.9, "upper_mark_eV": -1.1}}, "shares_within_0.3_eV_of_the_valence_band_top_percent": {"At 6p": 75, "Br 4p": 12, "Ga 4p": 7, "Ga 4s": 4, "the rest": 2}, "shares_within_0.3_eV_of_the_conduction_band_bottom_percent": {"Ga 4s": 45, "At 6p": 26, "Br 4p": 15, "Ga 4p": 6, "the rest": 7}, "shares_of_the_highest_filled_state_percent": {"At 6p": 65, "Br 4p": 19, "Ga 4p": 9, "Ga 4s": 5, "the rest": 2}, "shares_of_the_lowest_empty_state_percent": {"Ga 4s": 47, "At 6p": 25, "Br 4p": 14, "Ga 4p": 5, "the rest": 8}}, "ground_state": {"method": "r²SCAN+rVV10", "program": "our DFT code", "energy_above_hull_meV_per_atom": 14, "magnetic_order": "none"}, "notes_on_the_results": {"notes": ["Part of Ga 4p lies far down, among the s bands, which pull its lower mark down to −14.6 eV, and can pull its centre too, which comes out at −4.45 eV, so neither is given as a value."]}, "run_times": {"this_property": ["Our DFT code, r²SCAN+rVV10 single point with density of states (6 atoms, 80 k-points, 891-point k-mesh for the density of states): 1.7 min on 16 vCPUs (Intel Xeon)."]}}